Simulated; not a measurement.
{"film": "amorphous In–Ga–Zn oxide (In:Ga:Zn = 5:1:6)", "defect": "an oxygen vacancy", "series": "Oxygen vacancies in amorphous In–Ga–Zn oxide (In:Ga:Zn = 5:1:6), from site to site", "method": "Plane-wave PAW DFT in our DFT code, at the one k-point (¼, ¼, ¼) and at the film's own fixed lattice. r²SCAN found the structures, with the middle of a smooth cutoff at 330 eV in the searches and then at 540 eV. HSE06, DD-PBE0 and HISS are single points at those structures, at 510 eV. DD-PBE0 has 1/ε∞ = 0.256 of exact exchange, by the film's calculated ε∞, and HISS is a double range-separated hybrid. An even number of electrons was relaxed without spin, and then tested for a lower magnetic state in r²SCAN, but in the hybrids only at saddles with a narrow gap. \"HSE06, relaxed\" is no single point, but has each structure converged again in HSE06. At each charge DFT relaxed starting structures about the site, and for a full shell that stayed there a learned potential proposed more. The lowest form at the site was taken, which needn't be the lowest in the cell. Where hops were searched, it then settled, step by step, into any lower minimum that it reaches with its electrons kept, either over less than 0.2 eV or, if that minimum is no hop away, by a way no higher than its lowest hop. Values are for the settled form unless they say otherwise. A vacancy lies at that O site of the perfect film which is left over when all O are matched to those by the least movement, so it can move while trapped electrons stay on some of the same metals. An ionised one often settles at another site, and its main level then includes that move. Annealing, which wasn't done, would let an ionised one find lower sites and the glass close up further about it, and so raise its levels. A hop moves an O or H by over 1.5 Å to another site, or changes what an H is bonded to. It keeps any trapped electrons at every minimum and saddle on its way, and in r²SCAN has a barrier back of at least 0.15 eV. Its barrier is r²SCAN's highest saddle over the start, with no zero-point energy or correction for images. Where it has several, those within 0.1 eV of that one were tested too, and some lower ones, as where its prefactor is large. Its rate adds the waiting time over any of them that lengthens the wait by a quarter or more in some method. An untested one may still be the slowest. A rate is along that one way, and counts no time in any minimum but the start. A hop's end may fall further. A single hop may be undone, so these aren't the activation energies of diffusion. Climbing-image nudged elastic bands (NEBs) ran towards the likeliest neighbouring minima. A saddle was sought at each hump, and any that converged was relaxed down both sides, until saddles, or NEBs with no hump, joined the two ends, or a few rounds had run. The lowest hops found are given, with each sort of end in turn. Rates are from harmonic transition-state theory with quantum modes and no thermal expansion, times Skodje and Truhlar's tunnelling factor for a parabolic barrier. A prefactor is one saddle's rate divided by exp(−barrier/kT), so it includes the zero-point energy, which the barrier leaves out. Every method's rate has r²SCAN's prefactor, in which any other mode within 15 cm⁻¹ of zero counts as 15. The modes are the whole cell's, at the lower cutoff. Structures and charges are r²SCAN's. In, Ga and Zn count as bonded to O within 2.65, 2.35 and 2.5 Å, and to H within 2.45, 2.2 and 2.25. A bond to O is broken or made if it passes that by 0.15 Å on both sides. Coordinates are in Å from the O, the vacant site, the H or the middle of two H.", "film's_making": "The film is modelled by 7 cubic, periodic and stoichiometric cells of 162 atoms, with no surface and no hydrogen of their own. A learned potential cooled each from a melt, at 10 K/ps from 1,900 to 700 K, at no pressure. 1 more of this film's cells was dropped for beginning to crystallise. r²SCAN relaxed the cells to zero pressure, though a cube keeps a shear stress of about 1 GPa, and aged them: it put a vacancy (neutral, and +2) or a proton at each O, or a hydride beside each metal atom, relaxed, undid that and relaxed again, and kept any form that was over 0.04 eV lower with no O–O or metal–metal bond. A wider search can still find lower ones. A sputtered or ALD film isn't made so, and its structure may differ.", "known_errors": "At 34 sites r²SCAN's search was repeated with twice the effort and another seed. Of their 50 lowest barriers, 37 stayed within 0.05 eV. The rest moved by a median of 24%, and three several-fold, mostly as the defect began in another form. At the full cutoff and with opposite finite differences, 12 hops' r²SCAN prefactors moved by 0.08 of a decade (root mean square; 20%), but the harmonic approximation itself wasn't tested. Converged again in cells eight times as large, in r²SCAN at the lower cutoff, 61 barriers moved by 0.10 eV (root mean square; 12% of their mean), and most where the defect rearranges the film widely. Nine more had saddles whose filled level lay over r²SCAN's conduction edge or within 0.3 eV of it, and at least four of those ionised. Even with their electrons kept at the defect, the nine fell by 25% on average (17% in HSE06 at those structures), and two by over 75%. At the same structures, 31 r²SCAN barriers differed in VASP by 0.05 eV (root mean square; 6%). Against the RPA at the same structures, 36 barriers of defects with H were on average 12% lower in r²SCAN, and 7 to 8% in HSE06 and DD-PBE0, while HISS's scattered by 12%. For 24 of bare vacancies, the root mean square difference was 5% in HSE06 and DD-PBE0, 10% in r²SCAN and 14% in HISS. ", "lab_check": "We found no measured barrier or rate that is known to be this defect's, so these values are unchecked. Models of films' anneals and transistors' drift that were built on like calculations have missed their tests against measurements.", "cell": {"atoms": "In30 Ga6 Zn36 O90", "side_Å": 12.73, "film's_density_g/cm³": 6.14}, "site": "cell 7, site 100 (In3Zn), an O that was chosen at random, apart from its cell's others", "charges": [{"charge": "+2", "start": {"vacant_O_site_in_the_perfect_film,_which_isn't_the_chosen_one": {"its_metals_(and_how_many_O_each_has)": "Zn at 1.92 Å (4 O), In at 2.12 Å (6 O), Zn at 2.16 Å (5 O), In at 2.16 Å (5 O)", "Bader_charge_e": -1.28, "electron's_potential_energy_over_the_mean_at_O_eV": 0.39}}, "search": "19 relaxations at neighbouring places, 28 NEBs and 27 saddles", "hops": [{"hop": "the vacancy moves", "saddles_on_the_way": 1, "film's_change": {"furthest_move": "O by 2.66 Å", "move_over_0.5_Å": "3 O and 2 Zn", "bonds_broken": "5 Zn–O", "bonds_made": "1 In–O and 5 Zn–O"}, "saddle": {"its_unstable_mode_moves_most": "O", "moving_O's_metals": "Zn at 1.97 Å (5 O), Zn at 2.03 Å (4 O), In at 2.04 Å (5 O)", "atoms_within_3.5_Å_of_the_moving_O_xyz": "O 0.00 0.00 0.00; Zn -0.55 -0.03 -1.89; Zn 0.89 -0.96 1.55; In 0.06 2.03 0.20; O -0.92 -1.88 1.50; Zn -1.35 -2.17 -0.34; Zn -1.94 -0.19 1.74; O 0.62 1.65 -1.94; O -0.44 1.23 2.27; O 0.08 -2.12 -1.75; O -2.47 -0.84 -1.53; O 2.44 -1.77 0.51; Ga 1.78 -2.30 -1.16; Zn 2.30 0.63 -2.31", "imaginary_wavenumber_cm⁻¹": 105}, "end": {"metals_about_the_emptied_site": "InZn2"}, "end_over_the_start_eV": {"r²SCAN": -0.22, "HSE06": -0.27, "DD-PBE0": -0.27, "HISS": -0.37, "HSE06, relaxed": -0.26}, "barrier_eV": {"r²SCAN": 0.9, "HSE06": 0.84, "DD-PBE0": 0.84, "HISS": 0.81, "HSE06, relaxed": 0.85}, "barrier's_range_across_methods": {"eV": 0.09, "percent_of_their_mean": 11}, "zero-point_change_eV": 0.02, "rates": {"100 °C": {"prefactor_THz": 1.0, "log10_of_the_rate_per_second": {"r²SCAN": -0.2, "HSE06": 0.6, "DD-PBE0": 0.6, "HISS": 1.1, "HSE06, relaxed": 0.5}, "range_in_decades": 1.2}, "250 °C": {"prefactor_THz": 1.2, "log10_of_the_rate_per_second": {"r²SCAN": 3.4, "HSE06": 3.9, "DD-PBE0": 3.9, "HISS": 4.3, "HSE06, relaxed": 3.9}, "range_in_decades": 0.9}, "400 °C": {"prefactor_THz": 1.3, "log10_of_the_rate_per_second": {"r²SCAN": 5.3, "HSE06": 5.8, "DD-PBE0": 5.8, "HISS": 6.0, "HSE06, relaxed": 5.7}, "range_in_decades": 0.7}}}, {"hop": "the vacancy moves", "saddles_on_the_way": 1, "film's_change": {"furthest_move": "O by 2.19 Å", "move_over_0.5_Å": "1 O and 1 Zn", "bonds_broken": "1 In–O and 3 Zn–O", "bonds_made": "1 In–O and 1 Zn–O"}, "saddle": {"its_unstable_mode_moves_most": "O", "moving_O's_metals": "Zn at 1.91 Å (4 O), In at 2.03 Å (5 O)", "atoms_within_3.5_Å_of_the_moving_O_xyz": "O 0.00 0.00 0.00; Zn -0.58 -1.70 0.63; In 1.59 0.74 -1.03; Zn 0.06 1.59 2.17; In -1.38 2.31 -0.31; O -1.71 1.48 1.54; O 0.59 2.63 -0.89; In -2.15 -0.54 -1.84; O -2.60 -1.37 0.02; O -0.98 -1.49 2.53; O 2.64 -1.12 -1.40; O -1.74 1.43 -2.27; O 0.80 -3.10 0.37; O -0.87 -2.14 -2.37; O 1.17 0.46 -3.11; Zn 1.03 -1.48 -2.89; In -2.86 -0.23 1.91; Zn 2.61 -2.24 0.37", "imaginary_wavenumber_cm⁻¹": 155}, "end": {"metals_about_the_emptied_site": "In2Zn4"}, "end_over_the_start_eV": {"r²SCAN": 0.79, "HSE06": 0.87, "DD-PBE0": 0.87, "HISS": 0.9, "HSE06, relaxed": 0.88}, "barrier_eV": {"r²SCAN": 1.12, "HSE06": 1.19, "DD-PBE0": 1.19, "HISS": 1.23, "HSE06, relaxed": 1.19}, "barrier's_range_across_methods": {"eV": 0.12, "percent_of_their_mean": 10}, "zero-point_change_eV": 0.01, "rates": {"100 °C": {"prefactor_THz": 3.2, "log10_of_the_rate_per_second": {"r²SCAN": -2.6, "HSE06": -3.5, "DD-PBE0": -3.6, "HISS": -4.2, "HSE06, relaxed": -3.6}, "range_in_decades": 1.6}, "250 °C": {"prefactor_THz": 3.5, "log10_of_the_rate_per_second": {"r²SCAN": 1.8, "HSE06": 1.1, "DD-PBE0": 1.1, "HISS": 0.7, "HSE06, relaxed": 1.0}, "range_in_decades": 1.1}, "400 °C": {"prefactor_THz": 3.6, "log10_of_the_rate_per_second": {"r²SCAN": 4.2, "HSE06": 3.7, "DD-PBE0": 3.6, "HISS": 3.3, "HSE06, relaxed": 3.6}, "range_in_decades": 0.9}}}, {"hop": "the vacancy moves", "saddles_on_the_way": 2, "film's_change": {"furthest_move": "O by 2.93 Å", "move_over_0.5_Å": "4 O, 2 Zn and 1 In", "bonds_broken": "5 In–O and 5 Zn–O", "bonds_made": "5 In–O and 6 Zn–O"}, "saddle": {"its_unstable_mode_moves_most": "O", "moving_O's_metals": "Zn at 1.98 Å (5 O), Zn at 2.03 Å (4 O), In at 2.13 Å (5 O), In at 2.58 Å (5 O)", "atoms_within_3.5_Å_of_the_moving_O_xyz": "O 0.00 0.00 0.00; Zn -0.78 1.66 -0.74; Zn -0.33 0.65 1.90; In 1.29 -1.26 -1.12; Zn -2.28 -0.86 -0.78; In 2.04 1.40 0.73; O 0.25 2.44 0.91; O -1.73 0.21 -2.22; O 2.78 -0.54 0.39; O 0.99 -2.81 0.27; O 1.50 0.74 2.71; O -2.21 0.62 2.24; Zn -0.86 -3.05 0.64; O -2.53 -2.03 0.68; O 0.12 -2.02 -2.66; O 0.00 2.69 -2.15", "imaginary_wavenumber_cm⁻¹": 106}, "end": {"metals_about_the_emptied_site": "InZn3"}, "end_over_the_start_eV": {"r²SCAN": 0.31, "HSE06": 0.24, "DD-PBE0": 0.23, "HISS": 0.14, "HSE06, relaxed": 0.25}, "barrier_eV": {"r²SCAN": 1.21, "HSE06": 1.25, "DD-PBE0": 1.25, "HISS": 1.24, "HSE06, relaxed": 1.26}, "barrier's_range_across_methods": {"eV": 0.06, "percent_of_their_mean": 5}, "zero-point_change_eV": 0.01, "rates": {"100 °C": {"prefactor_THz": 0.73, "log10_of_the_rate_per_second": {"r²SCAN": -4.4, "HSE06": -5.0, "DD-PBE0": -5.0, "HISS": -4.8, "HSE06, relaxed": -5.2}, "range_in_decades": 0.8}, "250 °C": {"prefactor_THz": 0.8, "log10_of_the_rate_per_second": {"r²SCAN": 0.3, "HSE06": -0.1, "DD-PBE0": -0.1, "HISS": 0.0, "HSE06, relaxed": -0.3}, "range_in_decades": 0.5}, "400 °C": {"prefactor_THz": 0.83, "log10_of_the_rate_per_second": {"r²SCAN": 2.9, "HSE06": 2.6, "DD-PBE0": 2.6, "HISS": 2.7, "HSE06, relaxed": 2.5}, "range_in_decades": 0.4}}}]}, {"charge": "0", "start": {"vacant_O_site_in_the_perfect_film": {"its_metals_(and_how_many_O_each_has)": "Zn at 2.00 Å (4 O), In at 2.23 Å (5 O), In at 2.26 Å (5 O), In at 2.34 Å (5 O)", "Bader_charge_e": -1.29, "electron's_potential_energy_over_the_mean_at_O_eV": -0.17}, "trapped_electrons": {"of_the_highest_filled_level": "Zn with 3 O has 17% (and gains 0.47 e), In with 4 O has 13% (and gains 0.52 e)", "closest_of_those_metals": "Zn–In at 2.71 Å, against 3.07 in the perfect film"}}, "search": "13 relaxations at neighbouring places, 13 NEBs and 15 saddles", "ionising": "It can give electrons to the conduction band. In r²SCAN the lowest such way found has its top 0.17 eV over the start. That is only an upper bound, and has no rate, since the band lies well over its true edge at this k-point. That way is lower than any hop that was found at this charge, so in r²SCAN it would probably ionise first.", "hops": [{"hop": "the vacancy moves", "saddles_on_the_way": 2, "film's_change": {"furthest_move": "O by 3.43 Å", "move_over_0.5_Å": "4 O and 1 Zn", "bonds_broken": "1 In–O and 3 Zn–O", "bonds_made": "1 In–O and 4 Zn–O"}, "saddle": {"its_unstable_mode_moves_most": "O", "moving_O's_metals": "In at 2.00 Å (4 O), In at 2.04 Å (5 O)", "atoms_within_3.5_Å_of_the_moving_O_xyz": "O 0.00 0.00 0.00; In 0.42 -1.80 -0.77; In 1.16 1.49 0.76; O -0.59 2.59 0.14; In -0.15 -0.91 2.76; O 1.34 0.52 2.56; O -1.03 -1.32 -2.43; O 2.58 -1.50 -0.10; O -1.84 0.44 2.42; Zn -2.36 2.01 -0.51", "imaginary_wavenumber_cm⁻¹": 164}, "end": {"trapped_electrons": {"of_the_highest_filled_level": "In with 4 O has 20% (and gains 0.67 e), Zn with 3 O has 18% (and gains 0.39 e)", "closest_of_those_metals": "In–Zn at 2.62 Å, against 3.10 in the perfect film"}, "metals_about_the_emptied_site": "In2Zn"}, "end_over_the_start_eV": {"r²SCAN": -0.28, "HSE06": -0.14, "DD-PBE0": -0.14, "HISS": -0.04, "HSE06, relaxed": -0.13}, "barrier_eV": {"r²SCAN": 2.11, "HSE06": 2.34, "DD-PBE0": 2.37, "HISS": 2.58, "HSE06, relaxed": 2.33}, "barrier's_range_across_methods": {"eV": 0.47, "percent_of_their_mean": 20}, "zero-point_change_eV": -0.03, "rates": {"100 °C": {"prefactor_THz": 23.0, "log10_of_the_rate_per_second": {"DD-PBE0": -18.7, "HISS": -21.5, "HSE06, relaxed": -18.1}, "range_in_decades": 3.4}, "250 °C": {"prefactor_THz": 21.0, "log10_of_the_rate_per_second": {"DD-PBE0": -9.5, "HISS": -11.5, "HSE06, relaxed": -9.1}, "range_in_decades": 2.4}, "400 °C": {"prefactor_THz": 20.0, "log10_of_the_rate_per_second": {"DD-PBE0": -4.4, "HISS": -6.0, "HSE06, relaxed": -4.1}, "range_in_decades": 1.9}}, "notes": ["At the saddle, in r²SCAN and HSE06, the highest filled level lies over the conduction edge or within 0.3 eV of it, so in a larger cell the band may take its electrons."]}]}], "note_on_the_runs": "A run of rough relaxations has up to four, with the time of all and the steps of the longest.", "run_times": ["rough r²SCAN relaxations of a search, in our DFT code, 10 runs (161 atoms): 44 to 465 s each on 8 vCPUs (AMD EPYC).", "rough r²SCAN bands, with their saddles and descents, in our DFT code, 41 runs (161 atoms): 184 to 1,848 s each on 8 vCPUs (AMD EPYC, Intel Xeon).", "r²SCAN saddle search and single point, in our DFT code, 5 runs (161 atoms): 200 to 478 s each on 8 vCPUs (AMD EPYC).", "single points in HSE06, DD-PBE0, HISS, with the search for lower states, in our DFT code, 6 runs (161 atoms): 37 to 52 s each on one H200.", "HSE06 saddle search and single point, in our DFT code, 3 runs (161 atoms): 26 to 37 s each on one H200.", "r²SCAN relaxation and single point, in our DFT code, 4 runs (161 atoms): 205 to 537 s each on 8 vCPUs (AMD EPYC, Intel Xeon).", "HSE06 relaxation and single point, in our DFT code, 3 runs (161 atoms): 19 to 27 s each on one H200.", "the whole cell's rough r²SCAN force constants, by finite differences, in our DFT code, 4 runs (161 atoms): 153 to 189 s each on one H200.", "single points in HSE06, DD-PBE0, HISS, with the search for lower states, in our DFT code, 2 runs (161 atoms): 38 to 118 s each on one H100.", "HSE06 saddle search and single point, in our DFT code (161 atoms): 30 s on one H100.", "HSE06 relaxation and single point, in our DFT code (161 atoms): 23 s on one H100.", "the whole cell's rough r²SCAN force constants, by finite differences, in our DFT code, 2 runs (161 atoms): 178 to 181 s each on one H100."]}